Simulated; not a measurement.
{"property": "nucleation of a metal on a surface: a small cluster, flat against heaped", "metal": "Cu", "atoms": 4, "substrate": "Si₀.₅Ge₀.₅(100)-(2×1), with one H on each dimer atom", "series": ["Cu clusters on Si₀.₅Ge₀.₅(100)-(2×1), with one H on each dimer atom, by the number of atoms", "Clusters of 4 atoms on Si₀.₅Ge₀.₅(100)-(2×1), with one H on each dimer atom, by the metal", "Clusters of 4 Cu atoms, by the substrate"], "slab": "The slab was cut from the bulk crystal, with 7 atomic layers and an H-capped back. The lowest 2 layers and their H are held. Its cell has 80 atoms. The alloy is one random arrangement, with each layer half Ge and every dimer Si–Ge, whereas Ge gathers at a real face.", "method": "Plane-wave PAW DFT, with a dipole correction, a 2×2 k-mesh shifted off Γ and 0.03 eV of Gaussian smearing, from which the energies are extrapolated to none. r²SCAN+rVV10 (cutoff 510 eV) chose the structures. PBEsol (510 eV) and rev-vdW-DF2 (510 eV) relaxed those again wherever they give a value, with no wider search. All are on r²SCAN+rVV10's lattice. HSE06+D3(BJ) (510 eV) gives single points on r²SCAN+rVV10's structures. In the DFT code each final energy had a search for lower electronic states with collinear spins, which doesn't try every magnetic order. There is no spin–orbit, zero-point or thermal term, and no vibrations were calculated. The free atom is in each method's lowest state, which needn't be the real atom's.", "search": "The learned potentials PET-MAD-S v1.6.0 and PET-OMat-S v1.0.0 (with D3) and a third one relaxed 542 random, grown and altered starts, some of them as deep as the lone adatom, and any that split or came within 4.3 Å of its periodic image was dropped. r²SCAN+rVV10 at 450 eV on a 1×1 k-mesh shifted off Γ began to relax 31 of their low structures, and went on with 12, of which 4 had the full settings. A potential also chose some of the relaxations' steps, but every structure here ends on DFT's own forces (at most 0.06 eV/Å, or 0.08 in the other relaxed methods).", "definitions": "A cluster is heaped if an atom sits on top of others, or stands over 1.2 Å above one and clearly further from the slab, so an upright one counts. Any other is called flat, and can be tilted, puckered or even three-dimensional. Either may be a saddle. One under which a bond of the slab has parted counts apart, as reacted. Reactions, alloying and defects weren't searched for. But for their difference, the energies are of the lower of flat and heaped, and a positive binding is a gain.", "known_errors": "This method missed our own marks against measurements. In r²SCAN+rVV10, dimers' binding on metals had a median error of 47% (0.09 eV; always guessing the measured median gives 34%), too strong in 6 of 14, with the right sign in 10 of 11 changes over 0.1 eV. Lone atoms' binding, nearly all on metals, had a median error of 26% (0.53 eV; always guessing the measured median gives 15%), too strong in 21 of 26, with the right sign in 48 of 62 changes over 0.1 eV. Whether the flat cluster of six is the lower gave the observed wetting in 50 of 59 pairs, and wrongly said 'wets' in 9 and 'does not wet' in 0, while guessing that metals alone are wetted gets 50. No nitride, silica or passivated face was among these. A search of twice the effort from another seed, on 25 random pairs of this sort, ended over 0.1 eV lower for 8 of 129 structures and as much higher for 1 (by at most 1.2 eV, or 11% of that one's binding against free atoms). It found 6 forms that the first hadn't, and missed 3. With a denser mesh (and a metal one layer thicker) or a wider sheet, the binding per atom of 12 clusters of four against free atoms moved by at most 0.09 eV (2%). Heaped less flat moved by at most 0.11 eV (10% of its mean size), but for one case whose new search missed the lowest heap, by 2.0 eV.", "doubts": ["Some of these results are doubtful; see the notes after them."], "note": "Its flat form's atoms differ in height by 1.6 Å, so that form isn't a level layer.", "energies_eV": {"heaped less flat, for the whole cluster (positive if flat is lower)": {"r²SCAN+rVV10": 0.18, "PBEsol": 0.02, "rev-vdW-DF2": 0.15, "HSE06+D3(BJ)": 0.18}, "binding per atom, against lone adatoms": {"r²SCAN+rVV10": 0.59, "PBEsol": 0.47, "rev-vdW-DF2": 0.61, "HSE06+D3(BJ)": 0.62}, "binding of the last atom, against a lone adatom": {"r²SCAN+rVV10": 0.89, "PBEsol": 0.65, "rev-vdW-DF2": 0.92}, "energy per atom over the bulk metal": {"r²SCAN+rVV10": 1.4, "PBEsol": 1.21, "rev-vdW-DF2": 1.25}, "binding per atom, against free atoms": {"r²SCAN+rVV10": 2.74, "PBEsol": 2.87, "rev-vdW-DF2": 2.35, "HSE06+D3(BJ)": 2.28}, "binding against two clusters, of 2 and 2 atoms": {"r²SCAN+rVV10": 0.79, "PBEsol": 0.76, "rev-vdW-DF2": 0.66, "HSE06+D3(BJ)": 0.71}}, "agreement_on_the_sign": {"heaped less flat, for the whole cluster (positive if flat is lower)": "too close to tell, as a value is within 0.05 eV of zero", "binding per atom, against lone adatoms": "all 4 methods agree"}, "reacted_over_the_lowest_intact_in_r²SCAN+rVV10_eV": -1.18, "structures_in_r²SCAN+rVV10": {"surface_cell_ang": [[11.07, 0.0], [0.0, 11.07]], "flat": {"shape": "planar", "raised_atoms": 0, "distances_between_neighbours_ang": [2.3, 2.32, 2.33, 2.35], "each_atom's_nearest_in_the_slab_ang": ["Si 2.32, Si 2.39, Si 2.41, Si 2.57", "Si 2.55, Ge 2.60, Si 2.64, Ge 2.81", "H 1.67, Si 2.28, Si 2.47", "H 1.65, Ge 2.35, Ge 2.65"], "heights_over_the_clean_slab's_highest_atom_but_H_ang": [-0.51, 0.19, 1.02, 1.08], "largest_move_of_a_slab_atom_but_H_ang": 0.31, "bader_charge_e": -0.13, "atoms'_Hirshfeld_moments_muB": [0.0, 0.0, 0.0, 0.0], "moment_of_the_cell_muB": 0.0, "highest_filled_and_lowest_empty_level_on_the_mesh_from_the_vacuum_eV": [-4.27, -3.6], "binding_within_the_cluster_lifted_off_and_frozen_eV": 6.23, "binding_of_that_frozen_cluster_to_the_slab_eV": 4.72, "distance_to_its_periodic_image_ang": 7.8, "atoms_from_its_middle_ang": ["Cu -1.84 -1.79 -0.95", "Cu -0.28 -0.25 -0.26", "Cu 1.86 0.18 0.57", "Cu 0.25 1.85 0.64"], "nearest_slab_atoms_ang": ["H 0.16 3.44 1.08", "H 3.49 0.16 0.95", "Si 3.79 -0.23 -0.58", "Si -2.45 -2.46 -3.09", "Ge -0.25 3.84 -0.50", "Si -3.91 -0.99 -1.83", "Si -0.96 -3.89 -1.75", "Si 1.77 -1.12 -1.52", "Si -2.79 0.53 -0.42", "Ge -1.12 1.79 -1.62", "Ge 0.35 0.28 -2.94", "H -2.85 0.36 1.07", "H 0.46 -2.83 1.06", "Ge 0.88 -3.08 -0.39"]}, "heaped": {"shape": "three-dimensional", "raised_atoms": 1, "distances_between_neighbours_ang": [2.34, 2.37, 2.38, 2.38, 2.71], "each_atom's_nearest_in_the_slab_ang": ["Si 2.45, Si 2.46, Ge 2.49, Si 2.53, Ge 2.60", "H 1.83, H 1.87, Si 2.45, Si 2.48, Ge 2.68", "H 1.68, Ge 2.37, Si 2.71", "H 1.73, Si 2.34, Si 2.52"], "heights_over_the_clean_slab's_highest_atom_but_H_ang": [-0.95, 0.92, 0.91, 0.79], "largest_move_of_a_slab_atom_but_H_ang": 0.18, "bader_charge_e": 0.1, "atoms'_Hirshfeld_moments_muB": [0.0, 0.0, 0.0, 0.0], "moment_of_the_cell_muB": 0.0, "highest_filled_and_lowest_empty_level_on_the_mesh_from_the_vacuum_eV": [-3.81, -3.43], "binding_within_the_cluster_lifted_off_and_frozen_eV": 6.08, "binding_of_that_frozen_cluster_to_the_slab_eV": 4.68, "distance_to_its_periodic_image_ang": 8.3, "atoms_from_its_middle_ang": ["Cu 0.63 1.30 -1.37", "Cu -1.18 0.55 0.50", "Cu 1.11 -0.10 0.49", "Cu -0.56 -1.75 0.37"], "nearest_slab_atoms_ang": ["H 2.62 -0.56 1.06", "H -0.28 -3.35 0.97", "H -0.97 2.29 1.02", "H -2.91 0.02 0.98", "Si 0.19 -3.80 -0.47", "Ge 3.07 -1.02 -0.47", "Si -1.86 1.04 -1.79", "Si -1.04 2.84 -0.44", "Si -0.29 -0.40 -2.90", "Ge 0.94 3.76 -1.58", "Si 1.05 -1.85 -1.57", "Ge 2.45 2.29 -2.95", "Ge -3.67 0.21 -0.43", "Ge 1.03 0.91 -4.46", "Si 3.91 0.88 -1.67"]}, "reacted": {"shape": "planar", "distances_between_neighbours_ang": [2.38, 2.46, 2.54, 2.56], "each_atom's_nearest_in_the_slab_ang": ["H 1.65, H 1.68, Si 2.30, Si 2.52", "H 1.70, Ge 2.32, Si 2.34, Si 2.59", "H 1.58, H 1.71, H 1.71, Si 2.44, Ge 2.51", "Si 2.23, Ge 2.32"], "heights_over_the_clean_slab's_highest_atom_but_H_ang": [0.79, 1.16, 0.88, 1.19], "slab_bonds_parted": {"Ge–H": 1, "Ge–Si": 1}, "largest_move_of_a_slab_atom_but_H_ang": 0.94, "bader_charge_e": 0.67, "atoms'_Hirshfeld_moments_muB": [0.0, 0.0, 0.0, 0.0], "moment_of_the_cell_muB": 0.0, "highest_filled_and_lowest_empty_level_on_the_mesh_from_the_vacuum_eV": [-4.91, -3.45], "distance_to_its_periodic_image_ang": 6.5, "atoms_from_its_middle_ang": ["Cu 0.29 -2.26 -0.22", "Cu -0.76 0.04 0.15", "Cu 1.66 -0.32 -0.12", "Cu -1.19 2.54 0.19"], "nearest_slab_atoms_ang": ["H 2.00 1.01 -0.92", "H 0.41 -0.99 0.83", "H 0.41 -3.85 0.33", "H 3.16 -0.97 0.37", "Si 0.50 1.66 -0.97", "Si 0.81 -4.29 -1.16", "Ge -2.83 -0.34 -0.82", "Ge -2.37 4.33 -0.70", "Ge 3.68 -1.41 -1.14", "Si 1.72 -2.33 -2.29", "Si -1.04 0.47 -2.39"]}}, "states_in_HSE06+D3(BJ)": {"flat": {"moment_of_the_cell_muB": 0.0, "highest_filled_and_lowest_empty_level_on_the_mesh_from_the_vacuum_eV": [-4.24, -3.38]}, "heaped": {"moment_of_the_cell_muB": 0.0, "highest_filled_and_lowest_empty_level_on_the_mesh_from_the_vacuum_eV": [-3.71, -3.22]}, "clean slab": {"band_edges_from_the_vacuum_on_a_2x2_mesh_through_Gamma_eV": [-5.22, -3.4]}, "D3's_part_of_heaped_less_flat_which_can_jump_with_coordination_eV": -0.02}, "lone_adatom": {"binding_against_the_free_atom_eV": {"r²SCAN+rVV10": 2.14, "PBEsol": 2.4, "rev-vdW-DF2": 1.74, "HSE06+D3(BJ)": 1.65}, "in_r²SCAN+rVV10": {"each_atom's_nearest_in_the_slab_ang": ["Si 2.40, Si 2.41, Si 2.42, Si 2.47, Ge 2.48, Si 2.68"], "heights_over_the_clean_slab's_highest_atom_but_H_ang": [-1.31], "largest_move_of_a_slab_atom_but_H_ang": 0.09, "bader_charge_e": -0.05, "atoms'_Hirshfeld_moments_muB": [0.2], "moment_of_the_cell_muB": 1.0, "highest_filled_and_lowest_empty_level_on_the_mesh_from_the_vacuum_eV": [-3.76, -3.56]}}, "free_atom's_unpaired_electrons": {"r²SCAN+rVV10": 1.0, "PBEsol": 1.0, "rev-vdW-DF2": 1.0, "HSE06+D3(BJ)": 1.0}, "bulk_metal_cohesive_energy_eV": {"r²SCAN+rVV10": 4.14, "PBEsol": 4.08, "rev-vdW-DF2": 3.6}, "clean_slab_in_r²SCAN+rVV10": {"band_edges_from_the_vacuum_on_a_2x2_mesh_through_Gamma_eV": [-5.02, -3.58]}, "other_runs": "Those of the lone adatom, the clean slab and the other references are in this pair's record of two atoms, and each smaller cluster's in its own.", "notes_on_the_results": {"doubts": ["The lone adatom lies 1.3 Å below the slab's highest atom but H, and so in the surface or a hollow of it.", "An atom of the heaped cluster lies 0.9 Å below the slab's highest atom but H, and so in the surface or a hollow of it.", "In r²SCAN+rVV10 the lone adatom has sunk into the surface, while 3 of the 4 atoms of the cluster that the energies use lie over 1.5 Å higher. So its bindings against lone adatoms include the cost of bringing those up, and don't say how atoms bind when they meet on top of the surface.", "With 2, 3 and 4 Cu a reacted structure lies lower in r²SCAN+rVV10, so the intact ones that the energies use are only metastable."]}, "run_times": ["relaxations with a learned potential, and not DFT, 5 runs (84 atoms): 1 to 18 s each on one shared H100.", "search for a cluster's structures on the learned potential PET-MAD-S v1.6.0 (84 atoms): 562 s on 8 vCPUs (AMD EPYC).", "search for a cluster's structures on the learned potential PET-OMat-S v1.0.0 (84 atoms): 611 s on 8 vCPUs (AMD EPYC).", "r²SCAN+rVV10 points of a first look at a cluster, in the DFT code, 9 runs (84 atoms): 102 to 300 s each on 8 vCPUs (AMD EPYC, AMD EPYC 9755, Intel Xeon).", "r²SCAN+rVV10 points of a first look at a cluster (first steps chosen on PET-MAD-S v1.6.0, corrected to them), in the DFT code, 10 runs (84 atoms): 123 to 490 s each on 8 vCPUs (AMD EPYC, AMD EPYC 9755, Intel Xeon).", "r²SCAN+rVV10 points of a first look at a cluster (first steps chosen on PET-OMat-S v1.0.0, corrected to them), in the DFT code, 10 runs (84 atoms): 99 to 356 s each on 8 vCPUs (AMD EPYC, AMD EPYC 9755, Intel Xeon).", "r²SCAN+rVV10 points that relax a cluster, in the DFT code, 5 runs (84 atoms): 52 to 280 s each on 8 vCPUs (AMD EPYC, Intel Xeon).", "r²SCAN+rVV10 points that relax a cluster (first steps chosen on PET-MAD-S v1.6.0, corrected to them), in the DFT code, 4 runs (84 atoms): 44 to 348 s each on 8 vCPUs (AMD EPYC, AMD EPYC 9755, Intel Xeon).", "r²SCAN+rVV10 points that relax a cluster, with the search for lower states, in the DFT code, 2 runs (84 atoms): 451 to 458 s each on 16 vCPUs (Intel Xeon, Intel Xeon 6975P-C).", "r²SCAN+rVV10 points that relax a cluster, with the search for lower states (first steps chosen on PET-MAD-S v1.6.0, corrected to them), in the DFT code, 2 runs (84 atoms): 450 to 545 s each on 16 vCPUs (AMD EPYC 9755, Intel Xeon).", "search for a cluster's structures at the lone adatom's depth, on the learned potential PET-MAD-S v1.6.0, 2 runs (84 atoms): 120 to 147 s each on 16 vCPUs (AMD EPYC, Intel Xeon).", "search for a cluster's structures at the lone adatom's depth, on the learned potential PET-OMat-S v1.0.0, 2 runs (84 atoms): 91 to 97 s each on 16 vCPUs (Intel Xeon).", "r²SCAN+rVV10 points of a first look at a cluster (first steps chosen on PET-MAD-S v1.6.0, corrected to them), in the DFT code, 2 runs (84 atoms): 24 to 32 s each on one H100.", "r²SCAN+rVV10 points that relax a cluster (first steps chosen on PET-MAD-S v1.6.0, corrected to them), in the DFT code (84 atoms): 17 s on one H100.", "PBEsol points that relax a cluster, with the search for lower states, in the DFT code (84 atoms): 307 s on 16 vCPUs (Intel Xeon).", "rev-vdW-DF2 points that relax a cluster, with the search for lower states, in the DFT code (84 atoms): 571 s on 16 vCPUs (Intel Xeon).", "HSE06+D3(BJ) single point of a cluster on its slab, with the search for lower states, in the DFT code, 2 runs (84 atoms): 2,094 to 2,358 s each on 32 vCPUs (AMD EPYC 9755).", "r²SCAN+rVV10 single points of a cluster lifted off its slab, with the search for lower states, in the DFT code, 2 runs (4 atoms): 152 to 490 s each on 8 vCPUs (Intel Xeon).", "PBEsol points that relax a cluster, with the search for lower states (first steps chosen on PET-MAD-S v1.6.0, corrected to them), in the DFT code (84 atoms): 171 s on 16 vCPUs (Intel Xeon 6975P-C).", "rev-vdW-DF2 points that relax a cluster, with the search for lower states (first steps chosen on PET-MAD-S v1.6.0, corrected to them), in the DFT code (84 atoms): 300 s on 16 vCPUs (Intel Xeon 6975P-C)."]}